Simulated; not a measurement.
{"material": "Pm-3m NiAl(110) on R-3m MgCN₂(11-20)", "family": "metals on semiconductors and insulators", "design": {"substrate": "MgCN2", "film": "NiAl", "fit": 1}, "method": "One abrupt interface between two stoichiometric slabs in vacuum, at 0 K, with the film strained to the substrate. Indices are on the axes of each space group's standard setting. Each crystal was relaxed beforehand in r²SCAN+rVV10 in VASP. The learned potential PET-MAD ranked its faces and endings, and with D3 chose the arrangement, and but for magnetic metals and some other magnets set the film's thinning and inner displacements and each slab's far face, which DFT holds as they are. r²SCAN+rVV10 in our DFT code (PAW, 480 eV, dipole correction) relaxed up to 6 Å on each side of the interface, and the same atoms of each slab alone, for up to three pairs of endings. The values are those of the pair with the highest work of separation less the cost of its two cuts, which is the potential's less what the bare slabs gain in DFT. Band edges are those of the unstrained bulk crystals in HSE06, plus any spin–orbit shift from r²SCAN in VASP, lined up by the atoms' potentials in each slab's middle, and followed to the interface along any field there.", "check_against_measurements": {"summary": "The barriers were compared with published measurements on 249 pairs, whatever face was measured and with a pair's two barriers related by its measured gap, and were 0.45 eV off for electrons and 0.53 for holes (root mean square), with the largest misses on wide gaps. Their differences between two substrates under one metal beat predicting none, though for electrons only narrowly without the gaps of over 5 eV, but those between two metals on one substrate didn't: they were 0.44 eV off against 0.38, though 70% of those measured at 0.2 eV or more had the right sign. The works were compared with those of 62 pairs, mostly from liquid drops on ceramics or glass and then raised by 28% (the median by which the solid metals' calculated surface energies exceed their liquids' measured surface tensions), and were 0.76 J/m² too high on average, most of all on nitrides, SiC and diamond, and their differences were worse than predicting none (1.04 against 0.54 J/m²). The dipole is unchecked. Where two metals' barriers were calculated to differ by 0.65 eV or more, the measured difference was typically a third of that, so a ranking of metals is the calculation's, and may not hold in real contacts. The 25 electron barriers that were calculated at 0.6 eV or less, with 1.5 eV or more for holes, were 0.5 eV too low on average. About a fifth of the library was added after this comparison: most of its magnets, ordered alloys and semimetals, every crystal of over 24 atoms, and those with Pr, Nd or a noble gas. Eleven electron barriers with those metals, seven of them Cr's, were then 0.77 eV off, or 0.43 without Cr on BN, which was 2.2 eV too low. Three more were stopped unfinished.", "properties": {"electron barrier": {"bar": "missed, with an error in a change of substrate of 0.63 eV, against a bar of 0.40 and 1.31 for predicting no change", "least_change_taken_as_resolved": "0.65 eV"}, "hole barrier": {"bar": "missed, with an error in a change of substrate of 0.80 eV, against a bar of 0.40 and 1.71 for predicting no change", "least_change_taken_as_resolved": "0.8 eV"}}, "failed": {"a barrier's change between two metals on one substrate": "an error of 0.44 eV, against a bar of 0.40 and 0.38 for predicting no change", "work of separation": "an error in a change of 1.04 J/m², against a bar of 0.45 and 0.54 for predicting no change"}}, "known_limit": "Against measurements of liquid metals on crystals with a gap, this method's works of separation did worse than predicting no change. They are those of ideal, clean faces, and can be many times the measured ones, above all on diamond, SiC and nitrides. Our DFT code often warns that a k-mesh, which is shifted off Γ, lacks the crystal's symmetry. For 107 bulk crystals with that warning, the HSE06 gaps were within 0.1 eV of VASP's. Its effect on the slabs is untested.", "warnings": ["Nothing tests how far the two crystals would react in time, or whether this interface could be grown. Other faces, endings or oxygen contents can give very different values."], "substrate": {"formula": "MgCN2", "space_group": "R-3m", "lattice_lengths_A": [3.243, 3.243, 14.116], "face": "(11-20)", "cells_in_the_ending": 1, "outer_planes_before_relaxing": "MgCN₂, MgCN₂ at 1.6 Å", "on_the_relaxed_bare_face": "each element's outermost atom lies at a depth of 0.0 Å for C, 0.0 Å for N and 0.3 Å for Mg", "hse06_gap_eV": 5.03, "r2scan_rvv10_gap_without_spin_orbit_coupling_eV": 4.21, "spin_orbit_coupling_included": false, "bare_ionisation_energy_eV": 6.03, "bare_electron_affinity_eV": 1.01}, "film": {"formula": "NiAl", "space_group": "Pm-3m", "lattice_lengths_A": [2.857, 2.857, 2.857], "face": "(110)", "cells_in_the_ending": 1, "outer_planes_before_relaxing": "NiAl, NiAl at 2.0 Å", "on_the_relaxed_bare_face": "each element's outermost atom lies at a depth of 0.0 Å for Al and 0.2 Å for Ni", "note": "The lattice lengths are the unstrained crystal's, and the bare levels the strained film's.", "bare_work_function_eV": 4.89}, "fit": "7 cells of NiAl(110) on 3 of MgCN₂(11-20), with [1-1-1] along [1-10-1], in 79.3 Å² and 228 atoms; the film is strained by +2.7% and −4.5% in the plane and +1.5% along its normal", "values": {"electron_barrier_eV": 2.68, "hole_barrier_eV": 2.35, "work_of_separation_J_per_m2": 0.66, "shortest_distance_across_A": 2.06, "interface_dipole_eV": 1.21}, "standard_errors": {}, "definitions": {"electron_barrier_eV": "The substrate's conduction edge less the Fermi level.", "hole_barrier_eV": "The Fermi level less the substrate's valence edge.", "work_of_separation_J_per_m2": "The energy to part the interface into two relaxed slabs, with the film still strained.", "shortest_distance_across_A": "The shortest distance between an atom of the substrate and one of the film.", "interface_dipole_eV": "How far joining raises the film's levels against the substrate's, from where a common vacuum level puts them."}, "search": ["the learned potential PET-MAD, with D3's dispersion, relaxed 32 placings, and has a work of separation of 0.62 J/m² for this one", "MgCN₂ ends, before relaxing and in one cell of its face, in MgCN₂, MgCN₂ at 1.6 Å", "NiAl ends, before relaxing and in one cell of its face, in NiAl, NiAl at 2.0 Å"], "other_endings": [], "bonding": "shortest distance across 2.06 Å (Al–N, the film's atom first); contacts within 1.17 times their covalent radii and 0.7 Å of both atoms' shortest: Al–N 3.8 per nm² at 2.06–2.17 Å, Ni–Mg 2.5 per nm² at 2.71–2.95 Å, Al–Mg 1.3 per nm² at 3.05 Å", "structure": {"cell_A": [[5.064, 0.0, 0.0], [-1.166, 15.656, 0.0], [0.0, 0.0, 44.8]], "symbols": "Mg C N N Mg C N N Mg C N N Mg C N N Mg C N N Mg C N N Mg C N N Mg C N N Mg C N N Mg C N N Mg C N N Mg C N N Mg C N N Mg C N N Mg C N N Mg C N N Mg C N N Mg C N N Mg C N N Mg C N N Mg C N N Mg C N N Mg C N N Mg C N N Mg C N N Mg C N N Mg C N N Mg C N N Mg C N N Mg C N N Mg C N N Mg C N N Mg C N N Mg C N N Mg C N N Mg C N N Ni Al Ni Al Ni Al Ni Al Ni Al Ni Al Ni Al Ni Al Ni Al Ni Al Ni Al Ni Al Ni Al Ni Al Ni Al Ni Al Ni Al Ni Al Ni Al Ni Al Ni Al Ni Al Ni Al Ni Al Ni Al Ni Al Ni Al Ni Al Ni Al Ni Al Ni Al Ni Al Ni Al Ni Al Ni Al Ni Al Ni Al Ni Al Ni Al Ni Al Ni Al Ni Al", "substrate_atoms": 144, "positions_from_the_learned_potential_A": [[4.03, 2.61, 7.3], [0.46, 5.22, 7.01], [3.57, 0.65, 7.04], [4.49, 4.56, 7.04], [3.0, 5.22, 8.57], [1.5, 2.61, 8.72], [2.6, 3.12, 8.72], [0.39, 2.09, 8.72], [4.03, 2.61, 10.36], [0.45, 5.22, 10.31], [3.66, 0.47, 10.31], [4.39, 4.75, 10.31], [2.99, 5.22, 11.94], [1.49, 2.61, 11.94], [2.63, 3.06, 11.94], [0.36, 2.16, 11.94], [4.03, 2.61, 13.56], [0.46, 5.22, 13.56], [3.67, 0.45, 13.56], [4.38, 4.77, 13.56], [2.99, 5.22, 15.18], [1.49, 2.61, 15.18], [2.63, 3.06, 15.18], [0.36, 2.16, 15.18], [4.03, 2.61, 16.8], [0.46, 5.22, 16.8], [3.67, 0.45, 16.8], [4.38, 4.77, 16.8], [2.99, 5.22, 18.43], [1.49, 2.61, 18.43], [2.63, 3.06, 18.43], [0.36, 2.16, 18.43], [4.05, 2.61, 20.03], [0.47, 5.22, 20.05], [3.66, 0.45, 20.1], [4.41, 4.76, 20.03], [3.04, 5.24, 21.62], [1.54, 2.61, 21.69], [2.66, 3.08, 21.65], [0.41, 2.14, 21.73], [4.09, 2.62, 23.28], [0.56, 5.27, 23.3], [3.67, 0.49, 23.44], [4.52, 4.74, 23.26], [0.02, 0.0, 24.96], [1.64, 2.64, 24.87], [2.63, 3.26, 24.63], [0.6, 2.03, 25.17], [1.96, 7.83, 7.3], [3.45, 10.44, 7.01], [1.5, 5.87, 7.04], [2.41, 9.78, 7.04], [0.92, 10.44, 8.57], [-0.58, 7.83, 8.72], [0.52, 8.34, 8.72], [3.38, 7.31, 8.72], [1.95, 7.83, 10.36], [3.44, 10.44, 10.31], [1.58, 5.69, 10.31], [2.31, 9.97, 10.31], [0.91, 10.44, 11.94], [-0.58, 7.83, 11.94], [0.56, 8.28, 11.94], [3.34, 7.38, 11.94], [1.95, 7.83, 13.56], [3.44, 10.44, 13.56], [1.59, 5.67, 13.56], [2.3, 9.98, 13.56], [0.91, 10.44, 15.18], [-0.58, 7.83, 15.18], [0.56, 8.28, 15.18], [3.34, 7.38, 15.18], [1.95, 7.83, 16.8], [3.44, 10.44, 16.8], [1.59, 5.67, 16.8], [2.3, 9.98, 16.8], [0.91, 10.44, 18.43], [-0.58, 7.83, 18.43], [0.56, 8.28, 18.43], [3.34, 7.38, 18.43], [1.96, 7.84, 20.04], [3.43, 10.44, 20.06], [1.6, 5.68, 20.07], [2.3, 9.99, 20.05], [0.92, 10.45, 21.64], [-0.54, 7.84, 21.68], [0.58, 8.3, 21.75], [3.39, 7.39, 21.62], [2.07, 7.88, 23.29], [3.48, 10.45, 23.32], [1.66, 5.79, 23.34], [2.35, 9.99, 23.28], [3.12, 5.29, 24.75], [-0.37, 7.91, 24.92], [0.71, 8.47, 25.18], [3.67, 7.35, 24.64], [-0.12, 13.05, 7.3], [1.37, 15.66, 7.01], [-0.58, 11.09, 7.04], [0.34, 15.0, 7.04], [0.01, 0.0, 8.57], [2.41, 13.05, 8.72], [3.51, 13.56, 8.72], [1.3, 12.53, 8.72], [-0.12, 13.05, 10.36], [1.37, 15.66, 10.31], [-0.49, 10.91, 10.31], [0.24, 15.19, 10.31], [-1.17, 15.66, 11.94], [2.4, 13.05, 11.94], [3.54, 13.5, 11.94], [1.27, 12.59, 11.94], [-0.13, 13.05, 13.56], [1.37, 15.66, 13.56], [-0.48, 10.89, 13.56], [0.23, 15.2, 13.56], [-1.17, 15.66, 15.18], [2.4, 13.05, 15.18], [3.54, 13.5, 15.18], [1.27, 12.59, 15.18], [-0.13, 13.05, 16.8], [1.37, 15.66, 16.8], [-0.48, 10.89, 16.8], [0.23, 15.2, 16.8], [-1.17, 15.66, 18.43], [2.4, 13.05, 18.43], [3.54, 13.5, 18.43], [1.27, 12.59, 18.43], [-0.13, 13.06, 20.03], [2.53, 0.0, 20.09], [-0.5, 10.89, 20.07], [0.23, 15.21, 20.08], [0.01, 0.01, 21.69], [2.37, 13.07, 21.68], [3.51, 13.53, 21.75], [1.25, 12.61, 21.61], [-0.14, 13.08, 23.27], [2.53, 0.03, 23.41], [-0.46, 10.92, 23.36], [0.24, 15.22, 23.37], [1.04, 10.56, 24.82], [2.42, 13.11, 24.81], [3.51, 13.58, 25.18], [1.37, 12.6, 24.57], [0.33, 9.82, 37.65], [2.86, 9.82, 37.79], [3.67, 8.7, 35.65], [-0.48, 10.93, 35.69], [0.33, 9.81, 33.65], [2.86, 9.81, 33.64], [3.66, 8.7, 31.6], [-0.48, 10.93, 31.58], [0.35, 9.79, 29.54], [2.86, 9.83, 29.57], [3.61, 8.72, 27.65], [-0.48, 10.93, 27.52], [3.78, 12.05, 37.65], [1.25, 12.05, 37.79], [2.05, 10.93, 35.65], [2.97, 13.17, 35.69], [3.78, 12.05, 33.65], [1.24, 12.05, 33.64], [2.06, 10.93, 31.61], [2.98, 13.17, 31.59], [3.78, 12.06, 29.53], [1.25, 12.04, 29.57], [2.06, 10.94, 27.58], [3.12, 13.21, 27.23], [2.17, 14.29, 37.65], [-0.37, 14.29, 37.79], [0.44, 13.17, 35.65], [1.36, 15.41, 35.69], [2.16, 14.29, 33.65], [-0.37, 14.29, 33.64], [0.45, 13.16, 31.59], [1.36, 15.4, 31.59], [2.22, 14.27, 29.53], [-0.32, 14.28, 29.56], [0.55, 13.15, 27.61], [1.35, 15.42, 27.51], [1.72, 0.87, 37.65], [4.25, 0.87, 37.79], [3.89, 15.41, 35.65], [0.91, 1.99, 35.69], [1.71, 0.87, 33.65], [4.25, 0.87, 33.64], [3.9, 15.4, 31.6], [0.9, 1.99, 31.6], [1.69, 0.88, 29.57], [4.22, 0.88, 29.6], [3.88, 15.45, 27.7], [0.82, 1.98, 27.21], [0.11, 3.11, 37.65], [2.64, 3.11, 37.79], [3.44, 1.99, 35.65], [4.36, 4.22, 35.69], [0.1, 3.1, 33.65], [2.63, 3.1, 33.64], [3.43, 1.98, 31.61], [4.37, 4.21, 31.61], [0.11, 3.08, 29.53], [2.63, 3.11, 29.57], [3.4, 1.99, 27.66], [4.33, 4.24, 27.54], [3.56, 5.34, 37.65], [1.02, 5.34, 37.79], [1.83, 4.22, 35.65], [2.75, 6.46, 35.69], [3.55, 5.34, 33.65], [1.02, 5.34, 33.64], [1.83, 4.22, 31.61], [2.73, 6.47, 31.61], [3.54, 5.34, 29.65], [1.01, 5.34, 29.59], [1.82, 4.24, 27.62], [2.76, 6.46, 27.56], [1.94, 7.58, 37.65], [4.47, 7.58, 37.79], [0.22, 6.46, 35.65], [1.13, 8.7, 35.69], [1.94, 7.58, 33.65], [4.47, 7.58, 33.64], [0.2, 6.46, 31.6], [1.13, 8.7, 31.6], [1.9, 7.6, 29.55], [4.46, 7.58, 29.56], [0.23, 6.44, 27.65], [1.13, 8.69, 27.16]], "relaxed_positions_A": [[4.03, 2.61, 7.3], [0.46, 5.22, 7.01], [3.57, 0.65, 7.04], [4.49, 4.56, 7.04], [3.0, 5.22, 8.57], [1.5, 2.61, 8.72], [2.6, 3.12, 8.72], [0.39, 2.09, 8.72], [4.03, 2.61, 10.36], [0.45, 5.22, 10.31], [3.66, 0.47, 10.31], [4.39, 4.75, 10.31], [2.99, 5.22, 11.94], [1.49, 2.61, 11.94], [2.63, 3.06, 11.94], [0.36, 2.16, 11.94], [4.03, 2.61, 13.56], [0.46, 5.22, 13.56], [3.67, 0.45, 13.56], [4.38, 4.77, 13.56], [2.99, 5.22, 15.18], [1.49, 2.61, 15.18], [2.63, 3.06, 15.18], [0.36, 2.16, 15.18], [4.03, 2.61, 16.8], [0.46, 5.22, 16.8], [3.67, 0.45, 16.8], [4.38, 4.77, 16.8], [2.99, 5.22, 18.43], [1.49, 2.61, 18.43], [2.63, 3.06, 18.43], [0.36, 2.16, 18.43], [4.05, 2.61, 20.06], [0.48, 5.22, 20.04], [3.68, 0.45, 20.09], [4.41, 4.76, 20.02], [3.05, 5.24, 21.65], [1.55, 2.61, 21.68], [2.68, 3.08, 21.64], [0.42, 2.14, 21.72], [4.14, 2.61, 23.34], [0.58, 5.27, 23.28], [3.7, 0.47, 23.42], [4.54, 4.75, 23.24], [0.04, -0.0, 25.0], [1.62, 2.65, 24.81], [2.64, 3.25, 24.61], [0.57, 2.06, 25.13], [1.96, 7.83, 7.3], [3.45, 10.44, 7.01], [1.5, 5.87, 7.04], [2.41, 9.78, 7.04], [0.92, 10.44, 8.57], [-0.58, 7.83, 8.72], [0.52, 8.34, 8.72], [3.38, 7.31, 8.72], [1.95, 7.83, 10.36], [3.44, 10.44, 10.31], [1.58, 5.69, 10.31], [2.31, 9.97, 10.31], [0.91, 10.44, 11.94], [-0.58, 7.83, 11.94], [0.56, 8.28, 11.94], [3.34, 7.38, 11.94], [1.95, 7.83, 13.56], [3.44, 10.44, 13.56], [1.59, 5.67, 13.56], [2.3, 9.98, 13.56], [0.91, 10.44, 15.18], [-0.58, 7.83, 15.18], [0.56, 8.28, 15.18], [3.34, 7.38, 15.18], [1.95, 7.83, 16.8], [3.44, 10.44, 16.8], [1.59, 5.67, 16.8], [2.3, 9.98, 16.8], [0.91, 10.44, 18.43], [-0.58, 7.83, 18.43], [0.56, 8.28, 18.43], [3.34, 7.38, 18.43], [1.96, 7.84, 20.06], [3.44, 10.44, 20.05], [1.61, 5.68, 20.07], [2.3, 9.99, 20.04], [0.93, 10.46, 21.66], [-0.53, 7.84, 21.67], [0.6, 8.3, 21.74], [3.41, 7.39, 21.61], [2.08, 7.89, 23.34], [3.51, 10.45, 23.3], [1.69, 5.79, 23.32], [2.37, 10.0, 23.26], [3.13, 5.28, 24.78], [-0.33, 7.91, 24.87], [0.76, 8.46, 25.15], [3.7, 7.35, 24.62], [-0.12, 13.05, 7.3], [1.37, 15.66, 7.01], [-0.58, 11.09, 7.04], [0.34, 15.0, 7.04], [0.01, 0.0, 8.57], [2.41, 13.05, 8.72], [3.51, 13.56, 8.72], [1.3, 12.53, 8.72], [-0.12, 13.05, 10.36], [1.37, 15.66, 10.31], [-0.49, 10.91, 10.31], [0.24, 15.19, 10.31], [-1.17, 15.66, 11.94], [2.4, 13.05, 11.94], [3.54, 13.5, 11.94], [1.27, 12.59, 11.94], [-0.13, 13.05, 13.56], [1.37, 15.66, 13.56], [-0.48, 10.89, 13.56], [0.23, 15.2, 13.56], [-1.17, 15.66, 15.18], [2.4, 13.05, 15.18], [3.54, 13.5, 15.18], [1.27, 12.59, 15.18], [-0.13, 13.05, 16.8], [1.37, 15.66, 16.8], [-0.48, 10.89, 16.8], [0.23, 15.2, 16.8], [-1.17, 15.66, 18.43], [2.4, 13.05, 18.43], [3.54, 13.5, 18.43], [1.27, 12.59, 18.43], [-0.14, 13.06, 20.05], [2.54, 0.0, 20.08], [-0.49, 10.89, 20.06], [0.23, 15.21, 20.06], [0.02, 0.01, 21.71], [2.39, 13.07, 21.67], [3.53, 13.52, 21.74], [1.26, 12.61, 21.6], [-0.15, 13.08, 23.32], [2.56, 0.02, 23.39], [-0.43, 10.91, 23.34], [0.26, 15.23, 23.36], [1.07, 10.57, 24.84], [2.46, 13.09, 24.77], [3.55, 13.56, 25.13], [1.39, 12.59, 24.54], [0.32, 9.84, 37.69], [2.85, 9.84, 37.83], [3.66, 8.72, 35.69], [-0.49, 10.95, 35.74], [0.32, 9.83, 33.69], [2.85, 9.83, 33.68], [3.65, 8.72, 31.62], [-0.49, 10.95, 31.61], [0.33, 9.81, 29.55], [2.85, 9.85, 29.61], [3.6, 8.74, 27.68], [-0.48, 10.94, 27.51], [3.77, 12.07, 37.69], [1.24, 12.07, 37.83], [2.04, 10.95, 35.69], [2.96, 13.19, 35.74], [3.77, 12.07, 33.69], [1.23, 12.07, 33.68], [2.04, 10.95, 31.64], [2.97, 13.18, 31.62], [3.78, 12.08, 29.53], [1.26, 12.05, 29.59], [2.06, 10.94, 27.6], [3.13, 13.23, 27.24], [2.16, 14.31, 37.69], [-0.38, 14.31, 37.83], [0.43, 13.19, 35.69], [1.35, 15.43, 35.74], [2.15, 14.31, 33.69], [-0.38, 14.31, 33.68], [0.44, 13.19, 31.61], [1.35, 15.42, 31.61], [2.21, 14.28, 29.54], [-0.33, 14.3, 29.57], [0.56, 13.16, 27.64], [1.34, 15.44, 27.5], [1.71, 0.89, 37.69], [4.24, 0.89, 37.83], [3.88, 15.43, 35.69], [0.9, 2.01, 35.74], [1.71, 0.89, 33.69], [4.24, 0.89, 33.68], [3.89, 15.42, 31.63], [0.89, 2.01, 31.63], [1.68, 0.91, 29.58], [4.21, 0.89, 29.62], [3.87, 15.48, 27.7], [0.81, 2.01, 27.2], [0.1, 3.13, 37.69], [2.63, 3.13, 37.83], [3.43, 2.01, 35.69], [4.35, 4.24, 35.74], [0.09, 3.12, 33.69], [2.62, 3.12, 33.68], [3.42, 2.0, 31.63], [4.36, 4.23, 31.64], [0.1, 3.1, 29.54], [2.61, 3.13, 29.6], [3.38, 2.01, 27.68], [4.31, 4.27, 27.54], [3.55, 5.36, 37.69], [1.01, 5.36, 37.83], [1.82, 4.24, 35.69], [2.74, 6.48, 35.74], [3.54, 5.36, 33.69], [1.01, 5.36, 33.68], [1.83, 4.24, 31.64], [2.72, 6.49, 31.64], [3.53, 5.36, 29.65], [1.01, 5.36, 29.64], [1.79, 4.26, 27.67], [2.76, 6.47, 27.56], [1.93, 7.6, 37.69], [4.46, 7.6, 37.83], [0.21, 6.48, 35.69], [1.12, 8.72, 35.74], [1.93, 7.6, 33.69], [4.46, 7.6, 33.68], [0.18, 6.48, 31.63], [1.11, 8.72, 31.63], [1.89, 7.63, 29.56], [4.44, 7.6, 29.59], [0.23, 6.45, 27.71], [1.11, 8.69, 27.16]], "largest_force_eV_per_A": 0.064}, "run_times": ["structure search with the learned potential PET-MAD and D3 (228 atoms): 844 s on 16 vCPUs (AMD EPYC).", "r²SCAN+rVV10 potentials and edges of a bulk crystal in our DFT code (4 atoms): 4 s on 16 vCPUs (AMD EPYC).", "HSE06 band edges of a bulk crystal in our DFT code (4 atoms): 6 s on 16 vCPUs (AMD EPYC).", "r²SCAN+rVV10 relaxation of a slab in our DFT code, 3 runs (84 to 228 atoms): 127 to 1,635 s each on 16 vCPUs (AMD EPYC).", "r²SCAN+rVV10 single point of a slab in our DFT code, 3 runs (84 to 228 atoms): 73 to 303 s each on 16 vCPUs (AMD EPYC)."]}